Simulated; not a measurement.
{"series": "Reactions of Rh(CH2CHCH2)3 in the gas: exchange at Rh–CH2CHCH2", "what_changes": "the other molecule", "about": "These values are gathered from the members' own records, and the series may have further members that aren't given here. A pair of members is compared in the methods that have both. The methods disagree on it if two put it in opposite orders, each by more than any stated margin, and it's otherwise too close to tell if one is within that margin. Signs are counted likewise. A percentage is null where the mean size is within the margin. Agreement between methods doesn't show that they're right.", "quantities": [{"quantity": "the reaction's enthalpy at 298 K, in kJ/mol", "methods_and_checks": ["Single points in def2-TZVPD in PySCF, on ωB97X-D3(BJ) structures (or in a few cases ωB97X-V's) that the learned potential OrbMol-v2 proposed, with harmonic thermal terms. Each is one reaction of free molecules in the gas, which was listed by rule, and the pair may react faster in another way. Against measurements on small molecules, ωB97M-V missed three of our five marks. Its reaction enthalpies are off by 7 kJ/mol on average (8%) in 27 cases with no transition metal, which passed, and by 20 (24%) in 14 with one, which missed. Its 16 rates of abstraction are off threefold on average, which passed. Its 12 other rates are off twentyfold, and their changes between like cases by 106%, which missed. The worst are its only two of transition metals: Ti(NMe2)4 with NH3 is ten million times too slow, for no known reason, and Fe(CO)4 with H2, which changes spin, 20,000 times too fast. Its 20 activation energies are off by 7 kJ/mol (42%), which missed. In that order CCSD(T), which lacks that Ti case, is off by 6%, 16%, elevenfold, eightfold and 21%. Four more cases have no calculated rate. Nearly all the rates are of silanes and germanes, and none is of Mo, W, Ru, Rh or Ir, nor of an exchange between centres, a silylation, an addition to an oxo or a transfer of O."], "members": [{"member": "Rh(CH2CHCH2)3 + (CH3)2NNH2 → Rh(CH3N(CH3)NH)(CH2CHCH2)2 + CH3CHCH2", "ωB97M-V": 19.1, "PW6B95-D3(BJ)": 15.8, "PBE0-D3(BJ)": 19.2, "r²SCAN-D4": 6.0}, {"member": "Rh(CH2CHCH2)3 + (CH3)3CNH2 → Rh((CH3)3CNH)(CH2CHCH2)2 + CH3CHCH2", "ωB97M-V": 84.2, "PW6B95-D3(BJ)": 77.9, "PBE0-D3(BJ)": 81.7, "r²SCAN-D4": 71.2}, {"member": "Rh(CH2CHCH2)3 + Al(C2H5)3 → Rh(CH2CHCH2)2(C2H5) + Al(CH2CHCH2)(C2H5)2", "note": "Its own record has doubts.", "ωB97M-V": 43.9, "PW6B95-D3(BJ)": 34.9, "PBE0-D3(BJ)": 37.8, "r²SCAN-D4": 31.6}, {"member": "Rh(CH2CHCH2)3 + Al(CH3)2Cl → Rh(CH2CHCH2)2Cl + Al(CH2CHCH2)(CH3)2", "ωB97M-V": 114.4, "PW6B95-D3(BJ)": 107.8, "PBE0-D3(BJ)": 111.5, "r²SCAN-D4": 113.8}, {"member": "Rh(CH2CHCH2)3 + Al(CH3)3 → Rh(CH2CHCH2)2(CH3) + Al(CH2CHCH2)(CH3)2", "note": "Its own record has doubts.", "ωB97M-V": 72.6, "PW6B95-D3(BJ)": 64.8, "PBE0-D3(BJ)": 66.3, "r²SCAN-D4": 63.1}, {"member": "Rh(CH2CHCH2)3 + Al(N(CH3)2)3 → Rh(CH2CHCH2)2(N(CH3)2) + Al(CH2CHCH2)(N(CH3)2)2", "ωB97M-V": 159.0, "PW6B95-D3(BJ)": 151.3, "PBE0-D3(BJ)": 149.4, "r²SCAN-D4": 141.7}, {"member": "Rh(CH2CHCH2)3 + AlCl3 → Rh(CH2CHCH2)2Cl + Al(CH2CHCH2)Cl2", "note": "Its own record has doubts.", "ωB97M-V": 91.6, "PW6B95-D3(BJ)": 86.7, "PBE0-D3(BJ)": 89.3, "r²SCAN-D4": 94.9}, {"member": "Rh(CH2CHCH2)3 + AlH(CH3)2 → RhH(CH2CHCH2)2 + Al(CH2CHCH2)(CH3)2", "ωB97M-V": 6.9, "PW6B95-D3(BJ)": 4.3, "PBE0-D3(BJ)": 1.6, "r²SCAN-D4": 2.1}, {"member": "Rh(CH2CHCH2)3 + AlH3 → RhH(CH2CHCH2)2 + AlH2(CH2CHCH2)", "note": "Its own record has doubts.", "ωB97M-V": 0.4, "PW6B95-D3(BJ)": -4.8, "PBE0-D3(BJ)": -7.4, "r²SCAN-D4": -7.9}, {"member": "Rh(CH2CHCH2)3 + AlI3 → Rh(CH2CHCH2)2I + Al(CH2CHCH2)I2", "note": "Its own record has doubts.", "ωB97M-V": 39.6, "PW6B95-D3(BJ)": 36.5, "PBE0-D3(BJ)": 39.5, "r²SCAN-D4": 47.6}, {"member": "Rh(CH2CHCH2)3 + BCl3 → Rh(CH2CHCH2)2Cl + BCl2CH2CHCH2", "note": "Its own record has doubts.", "ωB97M-V": 15.9, "PW6B95-D3(BJ)": 16.4, "PBE0-D3(BJ)": 19.0, "r²SCAN-D4": 24.6}, {"member": "Rh(CH2CHCH2)3 + BH3 → RhH(CH2CHCH2)2 + BH2CH2CHCH2", "note": "Its own record has doubts.", "ωB97M-V": 3.9, "PW6B95-D3(BJ)": 0.4, "PBE0-D3(BJ)": -4.1, "r²SCAN-D4": 0.7}, {"member": "Rh(CH2CHCH2)3 + CH3C(O)OH → Rh(CH2CHCH2)2(CH3C(O)O) + CH3CHCH2", "note": "Its own record has doubts.", "ωB97M-V": -43.1, "PW6B95-D3(BJ)": -42.8, "PBE0-D3(BJ)": -32.0, "r²SCAN-D4": -46.1}, {"member": "Rh(CH2CHCH2)3 + CH3CH(CH3)OH → Rh(CH3CH(CH3)O)(CH2CHCH2)2 + CH3CHCH2", "ωB97M-V": 59.6, "PW6B95-D3(BJ)": 54.5, "PBE0-D3(BJ)": 64.0, "r²SCAN-D4": 51.3}, {"member": "Rh(CH2CHCH2)3 + CH3CH2OH → Rh(CH2CHCH2)2(CH3CH2O) + CH3CHCH2", "ωB97M-V": 60.9, "PW6B95-D3(BJ)": 55.3, "PBE0-D3(BJ)": 64.5, "r²SCAN-D4": 51.8}, {"member": "Rh(CH2CHCH2)3 + CH3OH → Rh(CH2CHCH2)2(CH3O) + CH3CHCH2", "ωB97M-V": 63.7, "PW6B95-D3(BJ)": 59.1, "PBE0-D3(BJ)": 66.6, "r²SCAN-D4": 53.6}, {"member": "Rh(CH2CHCH2)3 + CH3SH → Rh(CH2CHCH2)2(CH3S) + CH3CHCH2", "ωB97M-V": -13.4, "PW6B95-D3(BJ)": -22.9, "PBE0-D3(BJ)": -20.0, "r²SCAN-D4": -20.6}, {"member": "Rh(CH2CHCH2)3 + GeH4 → RhH(CH2CHCH2)2 + GeH3CH2CHCH2", "note": "Its own record has doubts.", "ωB97M-V": 36.3, "PW6B95-D3(BJ)": 38.3, "PBE0-D3(BJ)": 34.0, "r²SCAN-D4": 40.8}, {"member": "Rh(CH2CHCH2)3 + H2O2 → Rh(CH2CHCH2)2(OOH) + CH3CHCH2", "ωB97M-V": 32.2, "PW6B95-D3(BJ)": 28.1, "PBE0-D3(BJ)": 37.7, "r²SCAN-D4": 16.1}, {"member": "Rh(CH2CHCH2)3 + HBr → Rh(CH2CHCH2)2Br + CH3CHCH2", "ωB97M-V": -66.4, "PW6B95-D3(BJ)": -72.2, "PBE0-D3(BJ)": -65.6, "r²SCAN-D4": -61.1}, {"member": "Rh(CH2CHCH2)3 + HCOOH → Rh(CH2CHCH2)2(HCOO) + CH3CHCH2", "note": "Its own record has doubts.", "ωB97M-V": -44.5, "PW6B95-D3(BJ)": -44.6, "PBE0-D3(BJ)": -33.1, "r²SCAN-D4": -46.5}, {"member": "Rh(CH2CHCH2)3 + HCl → Rh(CH2CHCH2)2Cl + CH3CHCH2", "ωB97M-V": -42.8, "PW6B95-D3(BJ)": -47.9, "PBE0-D3(BJ)": -40.8, "r²SCAN-D4": -39.3}, {"member": "Rh(CH2CHCH2)3 + HI → Rh(CH2CHCH2)2I + CH3CHCH2", "ωB97M-V": -82.7, "PW6B95-D3(BJ)": -90.7, "PBE0-D3(BJ)": -85.1, "r²SCAN-D4": -76.0}, {"member": "Rh(CH2CHCH2)3 + HN(CH3)2 → Rh(CH2CHCH2)2(N(CH3)2) + CH3CHCH2", "ωB97M-V": 80.6, "PW6B95-D3(BJ)": 72.1, "PBE0-D3(BJ)": 76.6, "r²SCAN-D4": 63.7}, {"member": "Rh(CH2CHCH2)3 + N2H4 → Rh(CH2CHCH2)2(NH2NH) + CH3CHCH2", "ωB97M-V": 22.5, "PW6B95-D3(BJ)": 19.0, "PBE0-D3(BJ)": 20.6, "r²SCAN-D4": 7.4}, {"member": "Rh(CH2CHCH2)3 + PH3 → Rh(CH2CHCH2)2(PH2) + CH3CHCH2", "ωB97M-V": -12.3, "PW6B95-D3(BJ)": -21.5, "PBE0-D3(BJ)": -21.1, "r²SCAN-D4": -15.7}, {"member": "Rh(CH2CHCH2)3 + Si2Cl6 → Rh(CH2CHCH2)2(SiCl3) + SiCl3CH2CHCH2", "note": "Its own record has doubts.", "ωB97M-V": -115.4, "PW6B95-D3(BJ)": -107.1, "PBE0-D3(BJ)": -100.6, "r²SCAN-D4": -89.5}, {"member": "Rh(CH2CHCH2)3 + Si2H6 → Rh(CH2CHCH2)2(SiH3) + SiH3CH2CHCH2", "ωB97M-V": -56.8, "PW6B95-D3(BJ)": -51.5, "PBE0-D3(BJ)": -46.3, "r²SCAN-D4": -36.4}, {"member": "Rh(CH2CHCH2)3 + Si2H6 → RhH(CH2CHCH2)2 + CH2CHCH2SiH2SiH3", "note": "Its own record has doubts.", "ωB97M-V": 23.7, "PW6B95-D3(BJ)": 26.5, "PBE0-D3(BJ)": 21.5, "r²SCAN-D4": 28.7}, {"member": "Rh(CH2CHCH2)3 + SiCl4 → Rh(CH2CHCH2)2Cl + SiCl3CH2CHCH2", "note": "Its own record has doubts.", "ωB97M-V": 25.3, "PW6B95-D3(BJ)": 24.2, "PBE0-D3(BJ)": 25.4, "r²SCAN-D4": 32.0}, {"member": "Rh(CH2CHCH2)3 + SiH(CH3)3 → RhH(CH2CHCH2)2 + Si(CH2CHCH2)(CH3)3", "ωB97M-V": 14.6, "PW6B95-D3(BJ)": 19.4, "PBE0-D3(BJ)": 13.4, "r²SCAN-D4": 19.4}, {"member": "Rh(CH2CHCH2)3 + SiH2Cl2 → Rh(CH2CHCH2)2(SiHCl2) + CH3CHCH2", "ωB97M-V": -82.5, "PW6B95-D3(BJ)": -86.3, "PBE0-D3(BJ)": -83.7, "r²SCAN-D4": -68.5}, {"member": "Rh(CH2CHCH2)3 + SiH2Cl2 → Rh(CH2CHCH2)2Cl + SiH2ClCH2CHCH2", "note": "Its own record has doubts.", "ωB97M-V": 42.6, "PW6B95-D3(BJ)": 40.9, "PBE0-D3(BJ)": 42.4, "r²SCAN-D4": 48.1}, {"member": "Rh(CH2CHCH2)3 + SiH2Cl2 → RhH(CH2CHCH2)2 + SiHCl2CH2CHCH2", "note": "Its own record has doubts.", "ωB97M-V": 5.3, "PW6B95-D3(BJ)": 9.2, "PBE0-D3(BJ)": 3.5, "r²SCAN-D4": 9.7}, {"member": "Rh(CH2CHCH2)3 + SiH2I2 → Rh(CH2CHCH2)2I + SiH2ICH2CHCH2", "ωB97M-V": -16.9, "PW6B95-D3(BJ)": -17.4, "PBE0-D3(BJ)": -15.0, "r²SCAN-D4": -6.6}, {"member": "Rh(CH2CHCH2)3 + SiH3N(CH3)2 → Rh(CH2CHCH2)2(N(CH3)2) + SiH3CH2CHCH2", "ωB97M-V": 130.4, "PW6B95-D3(BJ)": 122.5, "PBE0-D3(BJ)": 121.8, "r²SCAN-D4": 112.2}, {"member": "Rh(CH2CHCH2)3 + SiH4 → Rh(CH2CHCH2)2(SiH3) + CH3CHCH2", "note": "Its own record has doubts.", "ωB97M-V": -53.3, "PW6B95-D3(BJ)": -57.1, "PBE0-D3(BJ)": -55.7, "r²SCAN-D4": -41.7}, {"member": "Rh(CH2CHCH2)3 + SiHCl3 → Rh(CH2CHCH2)2(SiCl3) + CH3CHCH2", "ωB97M-V": -88.5, "PW6B95-D3(BJ)": -92.1, "PBE0-D3(BJ)": -87.9, "r²SCAN-D4": -71.4}, {"member": "Rh(CH2CHCH2)3 + TiCl4 → Rh(CH2CHCH2)2Cl + Ti(CH2CHCH2)Cl3", "note": "Its own record has doubts.", "ωB97M-V": 77.2, "PW6B95-D3(BJ)": 76.4, "PBE0-D3(BJ)": 81.8, "r²SCAN-D4": 92.2}, {"member": "Rh(CH2CHCH2)3 + Zn(C2H5)2 → Rh(CH2CHCH2)2(C2H5) + Zn(CH2CHCH2)(C2H5)", "note": "Its own record has doubts.", "ωB97M-V": 57.3, "PW6B95-D3(BJ)": 52.7, "PBE0-D3(BJ)": 52.9, "r²SCAN-D4": 50.2}], "agreement": {"margin": 4.0, "all methods": {"on_each_member's_sign": {"agree": 36, "disagree": 0, "too_close_to_tell": 4}, "on_each_pair's_order": {"agree": 710, "disagree": 17, "too_close_to_tell": 53}}, "PW6B95-D3(BJ) against ωB97M-V": {"on_each_member's_sign": {"agree": 38, "disagree": 0, "too_close_to_tell": 2}, "on_each_pair's_order": {"agree": 742, "disagree": 1, "too_close_to_tell": 37}, "mean_difference": -3.22, "mean_absolute_difference_as_percent_of_the_mean_size": 8.8, "mean_absolute_difference_in_changes_between_members_as_percent_of_their_mean_size": 6.7}, "PBE0-D3(BJ) against ωB97M-V": {"on_each_member's_sign": {"agree": 36, "disagree": 0, "too_close_to_tell": 4}, "on_each_pair's_order": {"agree": 739, "disagree": 1, "too_close_to_tell": 40}, "mean_difference": -0.538, "mean_absolute_difference_as_percent_of_the_mean_size": 8.4, "mean_absolute_difference_in_changes_between_members_as_percent_of_their_mean_size": 8.9}, "r²SCAN-D4 against ωB97M-V": {"on_each_member's_sign": {"agree": 37, "disagree": 0, "too_close_to_tell": 3}, "on_each_pair's_order": {"agree": 719, "disagree": 15, "too_close_to_tell": 46}, "mean_difference": -0.447, "mean_absolute_difference_as_percent_of_the_mean_size": 18.0, "mean_absolute_difference_in_changes_between_members_as_percent_of_their_mean_size": 17.9}}}, {"quantity": "the enthalpy of the fastest path's highest saddle over the free reactants at 298 K, in kJ/mol", "methods_and_checks": ["Single points in def2-TZVPD in PySCF, on ωB97X-D3(BJ) structures (or in a few cases ωB97X-V's) that the learned potential OrbMol-v2 proposed, with harmonic thermal terms. Each is one reaction of free molecules in the gas, which was listed by rule, and the pair may react faster in another way. Against measurements on small molecules, ωB97M-V missed three of our five marks. Its reaction enthalpies are off by 7 kJ/mol on average (8%) in 27 cases with no transition metal, which passed, and by 20 (24%) in 14 with one, which missed. Its 16 rates of abstraction are off threefold on average, which passed. Its 12 other rates are off twentyfold, and their changes between like cases by 106%, which missed. The worst are its only two of transition metals: Ti(NMe2)4 with NH3 is ten million times too slow, for no known reason, and Fe(CO)4 with H2, which changes spin, 20,000 times too fast. Its 20 activation energies are off by 7 kJ/mol (42%), which missed. In that order CCSD(T), which lacks that Ti case, is off by 6%, 16%, elevenfold, eightfold and 21%. Four more cases have no calculated rate. Nearly all the rates are of silanes and germanes, and none is of Mo, W, Ru, Rh or Ir, nor of an exchange between centres, a silylation, an addition to an oxo or a transfer of O."], "members": [{"member": "Rh(CH2CHCH2)3 + (CH3)2NNH2 → Rh(CH3N(CH3)NH)(CH2CHCH2)2 + CH3CHCH2", "ωB97M-V": 72.6, "PW6B95-D3(BJ)": 71.6, "PBE0-D3(BJ)": 58.9, "r²SCAN-D4": 46.1}, {"member": "Rh(CH2CHCH2)3 + (CH3)3CNH2 → Rh((CH3)3CNH)(CH2CHCH2)2 + CH3CHCH2", "ωB97M-V": 87.9, "PW6B95-D3(BJ)": 82.0, "PBE0-D3(BJ)": 74.3, "r²SCAN-D4": 62.3}, {"member": "Rh(CH2CHCH2)3 + Al(CH3)2Cl → Rh(CH2CHCH2)2Cl + Al(CH2CHCH2)(CH3)2", "ωB97M-V": 14.6, "PW6B95-D3(BJ)": 7.6, "PBE0-D3(BJ)": 12.2, "r²SCAN-D4": 10.3}, {"member": "Rh(CH2CHCH2)3 + Al(CH3)3 → Rh(CH2CHCH2)2(CH3) + Al(CH2CHCH2)(CH3)2", "note": "Its own record has doubts.", "ωB97M-V": 52.0, "PW6B95-D3(BJ)": 46.0, "PBE0-D3(BJ)": 50.6, "r²SCAN-D4": 56.4}, {"member": "Rh(CH2CHCH2)3 + Al(N(CH3)2)3 → Rh(CH2CHCH2)2(N(CH3)2) + Al(CH2CHCH2)(N(CH3)2)2", "ωB97M-V": 57.4, "PW6B95-D3(BJ)": 50.8, "PBE0-D3(BJ)": 51.5, "r²SCAN-D4": 52.7}, {"member": "Rh(CH2CHCH2)3 + AlCl3 → Rh(CH2CHCH2)2Cl + Al(CH2CHCH2)Cl2", "note": "Its own record has doubts.", "ωB97M-V": -55.1, "PW6B95-D3(BJ)": -61.3, "PBE0-D3(BJ)": -56.5, "r²SCAN-D4": -49.6}, {"member": "Rh(CH2CHCH2)3 + AlH(CH3)2 → RhH(CH2CHCH2)2 + Al(CH2CHCH2)(CH3)2", "ωB97M-V": 10.8, "PW6B95-D3(BJ)": 0.5, "PBE0-D3(BJ)": 5.4, "r²SCAN-D4": 2.2}, {"member": "Rh(CH2CHCH2)3 + AlH3 → RhH(CH2CHCH2)2 + AlH2(CH2CHCH2)", "note": "Its own record has doubts.", "ωB97M-V": -10.4, "PW6B95-D3(BJ)": -21.3, "PBE0-D3(BJ)": -19.9, "r²SCAN-D4": -23.7}, {"member": "Rh(CH2CHCH2)3 + AlI3 → Rh(CH2CHCH2)2I + Al(CH2CHCH2)I2", "note": "Its own record has doubts.", "ωB97M-V": -47.0, "PW6B95-D3(BJ)": -52.3, "PBE0-D3(BJ)": -47.2, "r²SCAN-D4": -31.6}, {"member": "Rh(CH2CHCH2)3 + BCl3 → Rh(CH2CHCH2)2Cl + BCl2CH2CHCH2", "note": "Its own record has doubts.", "ωB97M-V": -16.7, "PW6B95-D3(BJ)": -11.4, "PBE0-D3(BJ)": -15.5, "r²SCAN-D4": -5.2}, {"member": "Rh(CH2CHCH2)3 + BH3 → RhH(CH2CHCH2)2 + BH2CH2CHCH2", "note": "Its own record has doubts.", "ωB97M-V": 8.7, "PW6B95-D3(BJ)": -1.0, "PBE0-D3(BJ)": -1.9, "r²SCAN-D4": -1.6}, {"member": "Rh(CH2CHCH2)3 + CH3C(O)OH → Rh(CH2CHCH2)2(CH3C(O)O) + CH3CHCH2", "note": "Its own record has doubts.", "ωB97M-V": 50.9, "PW6B95-D3(BJ)": 55.9, "PBE0-D3(BJ)": 50.5, "r²SCAN-D4": 40.5}, {"member": "Rh(CH2CHCH2)3 + CH3CH(CH3)OH → Rh(CH3CH(CH3)O)(CH2CHCH2)2 + CH3CHCH2", "ωB97M-V": 53.7, "PW6B95-D3(BJ)": 53.1, "PBE0-D3(BJ)": 47.8, "r²SCAN-D4": 30.8}, {"member": "Rh(CH2CHCH2)3 + CH3CH2OH → Rh(CH2CHCH2)2(CH3CH2O) + CH3CHCH2", "ωB97M-V": 50.2, "PW6B95-D3(BJ)": 51.5, "PBE0-D3(BJ)": 42.4, "r²SCAN-D4": 25.1}, {"member": "Rh(CH2CHCH2)3 + CH3OH → Rh(CH2CHCH2)2(CH3O) + CH3CHCH2", "ωB97M-V": 51.7, "PW6B95-D3(BJ)": 52.1, "PBE0-D3(BJ)": 43.6, "r²SCAN-D4": 26.1}, {"member": "Rh(CH2CHCH2)3 + CH3SH → Rh(CH2CHCH2)2(CH3S) + CH3CHCH2", "ωB97M-V": 28.6, "PW6B95-D3(BJ)": 17.3, "PBE0-D3(BJ)": 0.7, "r²SCAN-D4": -3.7}, {"member": "Rh(CH2CHCH2)3 + GeH4 → RhH(CH2CHCH2)2 + GeH3CH2CHCH2", "note": "Its own record has doubts.", "ωB97M-V": 92.4, "PW6B95-D3(BJ)": 91.6, "PBE0-D3(BJ)": 81.6, "r²SCAN-D4": 83.0}, {"member": "Rh(CH2CHCH2)3 + H2O2 → Rh(CH2CHCH2)2(OOH) + CH3CHCH2", "ωB97M-V": 41.1, "PW6B95-D3(BJ)": 41.5, "PBE0-D3(BJ)": 33.3, "r²SCAN-D4": 12.5}, {"member": "Rh(CH2CHCH2)3 + HBr → Rh(CH2CHCH2)2Br + CH3CHCH2", "ωB97M-V": 28.2, "PW6B95-D3(BJ)": 20.5, "PBE0-D3(BJ)": 8.3, "r²SCAN-D4": 3.1}, {"member": "Rh(CH2CHCH2)3 + HCOOH → Rh(CH2CHCH2)2(HCOO) + CH3CHCH2", "note": "Its own record has doubts.", "ωB97M-V": 49.9, "PW6B95-D3(BJ)": 54.2, "PBE0-D3(BJ)": 49.1, "r²SCAN-D4": 39.4}, {"member": "Rh(CH2CHCH2)3 + HCl → Rh(CH2CHCH2)2Cl + CH3CHCH2", "ωB97M-V": 41.3, "PW6B95-D3(BJ)": 35.1, "PBE0-D3(BJ)": 24.1, "r²SCAN-D4": 17.0}, {"member": "Rh(CH2CHCH2)3 + HI → Rh(CH2CHCH2)2I + CH3CHCH2", "ωB97M-V": 30.7, "PW6B95-D3(BJ)": 22.7, "PBE0-D3(BJ)": 9.3, "r²SCAN-D4": 7.6}, {"member": "Rh(CH2CHCH2)3 + HN(CH3)2 → Rh(CH2CHCH2)2(N(CH3)2) + CH3CHCH2", "ωB97M-V": 78.3, "PW6B95-D3(BJ)": 76.6, "PBE0-D3(BJ)": 63.8, "r²SCAN-D4": 48.9}, {"member": "Rh(CH2CHCH2)3 + N2H4 → Rh(CH2CHCH2)2(NH2NH) + CH3CHCH2", "ωB97M-V": 69.0, "PW6B95-D3(BJ)": 66.2, "PBE0-D3(BJ)": 52.2, "r²SCAN-D4": 34.4}, {"member": "Rh(CH2CHCH2)3 + PH3 → Rh(CH2CHCH2)2(PH2) + CH3CHCH2", "ωB97M-V": 50.0, "PW6B95-D3(BJ)": 37.6, "PBE0-D3(BJ)": 14.8, "r²SCAN-D4": 13.6}, {"member": "Rh(CH2CHCH2)3 + Si2Cl6 → Rh(CH2CHCH2)2(SiCl3) + SiCl3CH2CHCH2", "note": "Its own record has doubts.", "ωB97M-V": 106.9, "PW6B95-D3(BJ)": 103.7, "PBE0-D3(BJ)": 117.6, "r²SCAN-D4": 136.0}, {"member": "Rh(CH2CHCH2)3 + Si2H6 → Rh(CH2CHCH2)2(SiH3) + SiH3CH2CHCH2", "ωB97M-V": 38.2, "PW6B95-D3(BJ)": 36.7, "PBE0-D3(BJ)": 37.5, "r²SCAN-D4": 45.0}, {"member": "Rh(CH2CHCH2)3 + Si2H6 → RhH(CH2CHCH2)2 + CH2CHCH2SiH2SiH3", "note": "Its own record has doubts.", "ωB97M-V": 85.8, "PW6B95-D3(BJ)": 81.8, "PBE0-D3(BJ)": 72.3, "r²SCAN-D4": 75.0}, {"member": "Rh(CH2CHCH2)3 + SiCl4 → Rh(CH2CHCH2)2Cl + SiCl3CH2CHCH2", "note": "Its own record has doubts.", "ωB97M-V": 105.7, "PW6B95-D3(BJ)": 97.4, "PBE0-D3(BJ)": 98.3, "r²SCAN-D4": 102.7}, {"member": "Rh(CH2CHCH2)3 + SiH(CH3)3 → RhH(CH2CHCH2)2 + Si(CH2CHCH2)(CH3)3", "ωB97M-V": 97.5, "PW6B95-D3(BJ)": 98.6, "PBE0-D3(BJ)": 90.2, "r²SCAN-D4": 92.3}, {"member": "Rh(CH2CHCH2)3 + SiH2Cl2 → Rh(CH2CHCH2)2(SiHCl2) + CH3CHCH2", "ωB97M-V": 29.9, "PW6B95-D3(BJ)": 32.5, "PBE0-D3(BJ)": 18.9, "r²SCAN-D4": 27.0}, {"member": "Rh(CH2CHCH2)3 + SiH2Cl2 → Rh(CH2CHCH2)2Cl + SiH2ClCH2CHCH2", "note": "Its own record has doubts.", "ωB97M-V": 66.2, "PW6B95-D3(BJ)": 58.4, "PBE0-D3(BJ)": 67.0, "r²SCAN-D4": 77.2}, {"member": "Rh(CH2CHCH2)3 + SiH2Cl2 → RhH(CH2CHCH2)2 + SiHCl2CH2CHCH2", "note": "Its own record has doubts.", "ωB97M-V": 73.6, "PW6B95-D3(BJ)": 70.2, "PBE0-D3(BJ)": 63.9, "r²SCAN-D4": 74.5}, {"member": "Rh(CH2CHCH2)3 + SiH2I2 → Rh(CH2CHCH2)2I + SiH2ICH2CHCH2", "ωB97M-V": 19.0, "PW6B95-D3(BJ)": 16.9, "PBE0-D3(BJ)": 16.1, "r²SCAN-D4": 31.1}, {"member": "Rh(CH2CHCH2)3 + SiH3N(CH3)2 → Rh(CH2CHCH2)2(N(CH3)2) + SiH3CH2CHCH2", "ωB97M-V": 118.8, "PW6B95-D3(BJ)": 115.2, "PBE0-D3(BJ)": 119.4, "r²SCAN-D4": 117.4}, {"member": "Rh(CH2CHCH2)3 + SiH4 → Rh(CH2CHCH2)2(SiH3) + CH3CHCH2", "note": "Its own record has doubts.", "ωB97M-V": 53.9, "PW6B95-D3(BJ)": 57.0, "PBE0-D3(BJ)": 46.3, "r²SCAN-D4": 50.8}, {"member": "Rh(CH2CHCH2)3 + SiHCl3 → Rh(CH2CHCH2)2(SiCl3) + CH3CHCH2", "ωB97M-V": 25.4, "PW6B95-D3(BJ)": 28.0, "PBE0-D3(BJ)": 15.6, "r²SCAN-D4": 24.6}, {"member": "Rh(CH2CHCH2)3 + TiCl4 → Rh(CH2CHCH2)2Cl + Ti(CH2CHCH2)Cl3", "note": "Its own record has doubts.", "ωB97M-V": 52.4, "PW6B95-D3(BJ)": 50.6, "PBE0-D3(BJ)": 54.2, "r²SCAN-D4": 63.3}, {"member": "Rh(CH2CHCH2)3 + Zn(C2H5)2 → Rh(CH2CHCH2)2(C2H5) + Zn(CH2CHCH2)(C2H5)", "note": "Its own record has doubts.", "ωB97M-V": 33.3, "PW6B95-D3(BJ)": 25.3, "PBE0-D3(BJ)": 33.2, "r²SCAN-D4": 32.4}], "agreement": {"margin": 4.0, "all methods": {"on_each_member's_sign": {"agree": 35, "disagree": 0, "too_close_to_tell": 4}, "on_each_pair's_order": {"agree": 588, "disagree": 69, "too_close_to_tell": 84}}, "PW6B95-D3(BJ) against ωB97M-V": {"on_each_member's_sign": {"agree": 37, "disagree": 0, "too_close_to_tell": 2}, "on_each_pair's_order": {"agree": 665, "disagree": 3, "too_close_to_tell": 73}, "mean_difference": -3.54, "mean_absolute_difference_as_percent_of_the_mean_size": 9.3, "mean_absolute_difference_in_changes_between_members_as_percent_of_their_mean_size": 12.9}, "PBE0-D3(BJ) against ωB97M-V": {"on_each_member's_sign": {"agree": 37, "disagree": 0, "too_close_to_tell": 2}, "on_each_pair's_order": {"agree": 642, "disagree": 14, "too_close_to_tell": 85}, "mean_difference": -8.04, "mean_absolute_difference_as_percent_of_the_mean_size": 16.7, "mean_absolute_difference_in_changes_between_members_as_percent_of_their_mean_size": 22.2}, "r²SCAN-D4 against ωB97M-V": {"on_each_member's_sign": {"agree": 35, "disagree": 0, "too_close_to_tell": 4}, "on_each_pair's_order": {"agree": 600, "disagree": 52, "too_close_to_tell": 89}, "mean_difference": -9.01, "mean_absolute_difference_as_percent_of_the_mean_size": 27.6, "mean_absolute_difference_in_changes_between_members_as_percent_of_their_mean_size": 42.3}}}]}